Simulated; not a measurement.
{"material": "R-3m B₆O(10-11) on R-3m Cs₂O(10-14)", "family": "junctions of semiconductors and insulators", "design": {"substrate": "Cs2O", "film": "B6O", "fit": 1}, "method": "One abrupt interface between two stoichiometric slabs in vacuum, at 0 K, with the film strained to the substrate. Indices are on the axes of each space group's standard setting. Each crystal was relaxed beforehand in r²SCAN+rVV10 in VASP. The learned potential PET-MAD ranked its faces and endings, and with D3 chose the arrangement, and but for magnetic metals and some other magnets set the film's thinning and inner displacements and each slab's far face, which DFT holds as they are. r²SCAN+rVV10 in our DFT code (PAW, 480 eV, dipole correction) relaxed up to 6 Å on each side of the interface, and the same atoms of each slab alone, for up to three pairs of endings. The values are those of the pair with the highest work of separation less the cost of its two cuts, which is the potential's less what the bare slabs gain in DFT. Band edges are those of the unstrained bulk crystals in HSE06, plus any spin–orbit shift from r²SCAN in VASP, lined up by the atoms' potentials in each slab's middle, and followed to the interface along any field there.", "check_against_measurements": {"summary": "The valence offsets were compared with published measurements on 103 pairs, whatever face was measured, and the conduction offsets on 40, many of them derived from measured gaps. They were 0.91 and 0.93 eV off (root mean square). Half of the valence offsets were within 0.38 eV, but 19 missed by over 1 eV, and the worst by 3.9 eV. Sorted afterwards, those with a face that is said to be made neutral by a partly filled plane, or with a warning of a field, did no better than predicting no change, and those with a gap of over 6 eV were about 1.2 eV off. The work and the dipole are unchecked. About a fifth of the library was added after this comparison: most of its magnets, ordered alloys and semimetals, every crystal of over 24 atoms, and those with Pr, Nd or a noble gas.", "properties": {"valence offset": {"bar": "missed, with a mean error in a change of 0.92 eV, against a bar of 0.35 and 1.76 for predicting no change", "least_change_taken_as_resolved": "0.95 eV"}, "conduction offset": {"bar": "missed, with a mean error in a change of 0.70 eV, against a bar of 0.35 and 1.42 for predicting no change", "least_change_taken_as_resolved": "0.95 eV"}}}, "known_limit": "Our DFT code often warns that a k-mesh, which is shifted off Γ, lacks the crystal's symmetry. For 107 bulk crystals with that warning, the HSE06 gaps were within 0.1 eV of VASP's. Its effect on the slabs is untested.", "warnings": ["Nothing tests how far the two crystals would react in time, or whether this interface could be grown. Other faces, endings or oxygen contents can give very different values."], "caution": "Some of these results are doubtful; see the notes after them.", "substrate": {"formula": "Cs2O", "space_group": "R-3m", "lattice_lengths_A": [4.155, 4.155, 19.272], "face": "(10-14)", "cells_in_the_ending": 1, "outer_planes_before_relaxing": "Cs₂O, Cs₂O at 2.9 Å", "on_the_relaxed_bare_face": "each element's outermost atom lies at a depth of 0.0 Å for Cs and 0.6 Å for O", "hse06_gap_eV": 2.27, "r2scan_rvv10_gap_without_spin_orbit_coupling_eV": 1.58, "spin_orbit_coupling_included": true, "bare_ionisation_energy_eV": 2.62, "bare_electron_affinity_eV": 0.35}, "film": {"formula": "B6O", "space_group": "R-3m", "lattice_lengths_A": [5.373, 5.373, 12.259], "face": "(10-11)", "cells_in_the_ending": 1, "outer_planes_before_relaxing": "B₂O, B₂ at 0.8 Å, B₄ at 1.6 Å, B₂ at 2.5 Å", "on_the_relaxed_bare_face": "each element's outermost atom lies at a depth of 0.0 Å for O and 0.3 Å for B", "note": "The lattice lengths are the unstrained crystal's, and the bare levels the strained film's.", "hse06_gap_eV": 2.8, "r2scan_rvv10_gap_without_spin_orbit_coupling_eV": 2.11, "spin_orbit_coupling_included": false, "bare_ionisation_energy_eV": 6.7, "bare_electron_affinity_eV": 3.89}, "fit": "3 cells of B₆O(10-11) on 2 of Cs₂O(10-14), with [10-1-2] along [1-210], in 66.6 Å² and 210 atoms; the film is strained by −0.5% and −5.0% in the plane and +0.7% along its normal", "values": {"valence_offset_eV": -0.23, "conduction_offset_eV": 0.31, "work_of_separation_J_per_m2": 1.63, "shortest_distance_across_A": 1.35, "interface_dipole_eV": 3.84, "alignment": "straddling (type I), with the lower conduction edge in Cs₂O and the higher valence edge in Cs₂O"}, "standard_errors": {}, "definitions": {"valence_offset_eV": "The film's valence edge less the substrate's.", "conduction_offset_eV": "The film's conduction edge less the substrate's.", "work_of_separation_J_per_m2": "The energy to part the interface into two relaxed slabs, with the film still strained.", "shortest_distance_across_A": "The shortest distance between an atom of the substrate and one of the film.", "interface_dipole_eV": "How far joining raises the film's levels against the substrate's, from where a common vacuum level puts them."}, "search": ["the learned potential PET-MAD, with D3's dispersion, relaxed 32 placings, and has a work of separation of 1.66 J/m² for this one", "Cs₂O ends, before relaxing and in one cell of its face, in Cs₂O, Cs₂O at 2.9 Å", "B₆O ends, before relaxing and in one cell of its face, in B₂O, B₂ at 0.8 Å, B₄ at 1.6 Å, B₂ at 2.5 Å"], "other_endings": [], "bonding": "shortest distance across 1.35 Å (B–O, the film's atom first); contacts within 1.17 times their covalent radii and 0.7 Å of both atoms' shortest: B–O 1.5 per nm² at 1.35 Å, O–Cs 4.5 per nm² at 2.87–3.25 Å, B–Cs 15.0 per nm² at 3.10–3.75 Å", "structure": {"cell_A": [[-8.309, 0.0, 0.0], [-4.155, -8.018, 0.0], [0.0, 0.0, 50.4]], "symbols": "Cs O Cs Cs O Cs Cs O Cs Cs O Cs Cs O Cs Cs O Cs Cs O Cs Cs O Cs Cs O Cs Cs O Cs Cs O Cs Cs O Cs Cs O Cs Cs O Cs O B B B B B B B B B B B B O O B B B B B B B B B B B B O O B B B B B B B B B B B B O O B B B B B B B B B B B B O O B B B B B B B B B B B B O O B B B B B B B B B B B B O O B B B B B B B B B B B B O O B B B B B B B B B B B B O O B B B B B B B B B B B B O O B B B B B B B B B B B B O O B B B B B B B B B B B B O O B B B B B B B B B B B B O", "substrate_atoms": 42, "positions_from_the_learned_potential_A": [[-6.25, -7.28, 6.89], [-8.33, -5.67, 7.56], [-6.24, -3.63, 7.19], [-8.31, -4.79, 10.14], [-6.24, -2.83, 9.91], [-4.16, -0.89, 9.98], [-6.23, -2.53, 12.8], [-8.31, -0.59, 12.86], [-6.23, -6.68, 12.91], [-8.31, -0.37, 15.69], [-6.23, -6.46, 15.74], [-4.15, -4.53, 15.79], [-6.23, -6.24, 18.57], [-8.31, -4.31, 18.62], [-6.23, -2.37, 18.67], [-8.3, -4.03, 21.52], [-6.31, -1.99, 21.49], [-4.21, -0.0, 21.27], [-6.22, -1.11, 24.74], [-8.35, -6.85, 23.58], [-6.16, -5.48, 24.55], [-10.41, -7.28, 6.89], [-4.18, -5.67, 7.56], [-2.09, -3.63, 7.19], [-4.15, -4.79, 10.14], [-2.08, -2.83, 9.91], [-8.31, -0.89, 9.98], [-2.08, -2.53, 12.8], [-4.15, -0.59, 12.86], [-10.39, -6.68, 12.91], [-4.15, -0.37, 15.69], [-10.39, -6.46, 15.74], [-8.31, -4.53, 15.79], [-10.39, -6.24, 18.57], [-4.15, -4.31, 18.62], [-2.08, -2.37, 18.67], [-4.12, -3.79, 21.53], [-2.0, -1.96, 21.43], [-8.31, -0.21, 21.64], [-2.47, -1.05, 24.51], [-4.78, -7.5, 25.9], [-10.2, -5.26, 24.73], [-7.02, -2.18, 43.51], [-3.65, -2.18, 43.2], [-2.05, -2.18, 43.23], [-2.86, -0.7, 42.8], [-2.86, -3.66, 42.8], [-4.28, -3.06, 41.89], [-4.28, -1.3, 41.89], [-1.44, -1.3, 41.89], [-9.75, -3.05, 41.89], [-2.84, -3.58, 41.01], [-2.84, -0.77, 41.01], [-3.71, -2.18, 40.48], [-1.96, -2.18, 40.45], [-7.01, -2.18, 40.24], [-4.42, -2.18, 39.17], [-1.16, -2.18, 38.98], [-7.71, -2.18, 38.95], [-8.59, -0.78, 38.4], [-8.59, -3.58, 38.4], [-1.67, -3.05, 37.52], [-1.68, -1.31, 37.53], [-3.01, -3.98, 37.52], [-3.01, -0.38, 37.52], [-8.56, -3.58, 36.64], [-8.56, -0.77, 36.64], [-9.43, -2.18, 36.1], [-7.68, -2.18, 36.07], [-4.42, -2.18, 35.87], [-1.83, -2.18, 34.79], [-6.89, -2.18, 34.6], [-5.13, -2.18, 34.57], [-1.85, -3.45, 34.02], [-1.85, -0.91, 34.02], [-3.24, -0.38, 33.15], [-3.25, -3.98, 33.15], [-4.57, -1.3, 33.14], [-4.58, -3.05, 33.14], [-1.82, -0.9, 32.26], [-1.82, -3.45, 32.26], [-6.85, -2.18, 31.72], [-5.09, -2.18, 31.69], [-1.83, -2.18, 31.49], [-7.56, -2.18, 30.43], [-4.28, -2.17, 30.22], [-2.53, -2.17, 30.19], [-3.41, -0.77, 29.66], [-3.41, -3.58, 29.66], [-4.81, -3.05, 28.78], [-4.81, -1.31, 28.79], [-1.96, -1.28, 28.76], [-1.98, -3.05, 28.78], [-3.4, -3.64, 27.89], [-3.43, -0.71, 27.88], [-4.23, -2.18, 27.42], [-2.61, -2.17, 27.48], [-7.52, -2.17, 27.14], [-2.86, -4.85, 43.51], [-7.81, -4.85, 43.2], [-6.2, -4.85, 43.23], [-7.01, -3.37, 42.8], [-7.01, -6.33, 42.8], [-8.43, -5.73, 41.89], [-8.43, -3.97, 41.89], [-5.6, -3.98, 41.89], [-5.6, -5.72, 41.89], [-7.0, -6.26, 41.01], [-7.0, -3.45, 41.01], [-7.86, -4.85, 40.48], [-6.12, -4.85, 40.45], [-2.85, -4.85, 40.24], [-8.57, -4.85, 39.17], [-5.32, -4.85, 38.98], [-3.56, -4.85, 38.95], [-4.44, -3.45, 38.4], [-4.43, -6.25, 38.4], [-5.83, -5.73, 37.52], [-5.83, -3.98, 37.53], [-7.16, -6.65, 37.52], [-7.16, -3.05, 37.52], [-4.4, -6.25, 36.64], [-4.41, -3.45, 36.64], [-5.28, -4.85, 36.1], [-3.52, -4.85, 36.07], [-8.57, -4.85, 35.87], [-5.99, -4.85, 34.79], [-2.73, -4.85, 34.6], [-9.28, -4.85, 34.57], [-6.01, -6.12, 34.02], [-6.0, -3.58, 34.02], [-7.4, -3.05, 33.15], [-7.4, -6.65, 33.15], [-8.73, -3.98, 33.14], [-8.73, -5.72, 33.14], [-5.97, -3.58, 32.26], [-5.98, -6.12, 32.26], [-2.69, -4.85, 31.72], [-9.25, -4.85, 31.69], [-5.98, -4.85, 31.49], [-3.41, -4.85, 30.43], [-8.43, -4.85, 30.22], [-6.69, -4.86, 30.18], [-7.56, -3.44, 29.66], [-7.56, -6.26, 29.65], [-8.97, -5.71, 28.79], [-8.96, -3.97, 28.78], [-6.13, -3.98, 28.78], [-6.12, -5.75, 28.76], [-7.58, -6.32, 27.87], [-7.56, -3.38, 27.88], [-8.38, -4.84, 27.43], [-6.77, -4.85, 27.48], [-3.39, -4.85, 27.16], [-7.02, -7.52, 43.51], [-11.96, -7.52, 43.2], [-10.36, -7.52, 43.23], [-11.17, -6.05, 42.8], [-7.01, -0.98, 42.8], [-8.43, -0.38, 41.89], [-4.28, -6.65, 41.89], [-9.75, -6.65, 41.89], [-5.6, -0.38, 41.89], [-7.0, -0.91, 41.01], [-11.15, -6.12, 41.01], [-12.02, -7.52, 40.48], [-10.27, -7.52, 40.45], [-7.01, -7.52, 40.24], [-4.42, -7.53, 39.17], [-9.47, -7.53, 38.98], [-7.71, -7.52, 38.95], [-8.59, -6.12, 38.4], [-4.43, -0.91, 38.4], [-5.83, -0.38, 37.52], [-9.99, -6.65, 37.53], [-7.16, -1.3, 37.52], [-3.01, -5.72, 37.52], [-4.4, -0.9, 36.64], [-8.56, -6.12, 36.64], [-9.43, -7.52, 36.1], [-7.68, -7.52, 36.07], [-4.42, -7.52, 35.87], [-10.14, -7.53, 34.79], [-6.89, -7.53, 34.6], [-5.13, -7.52, 34.57], [-6.01, -0.78, 34.02], [-10.16, -6.25, 34.02], [-3.24, -5.73, 33.15], [-7.4, -1.31, 33.15], [-4.57, -6.65, 33.14], [-0.42, -0.38, 33.14], [-10.12, -6.25, 32.26], [-5.98, -0.77, 32.26], [-6.85, -7.52, 31.72], [-5.09, -7.52, 31.69], [-10.14, -7.52, 31.49], [-7.56, -7.52, 30.43], [-4.3, -7.52, 30.2], [-10.86, -7.52, 30.21], [-3.42, -6.12, 29.66], [-7.57, -0.91, 29.66], [-0.62, -0.37, 28.75], [-4.78, -6.66, 28.75], [-10.29, -6.64, 28.82], [-6.13, -0.37, 28.81], [-7.52, -0.97, 27.88], [-3.37, -6.05, 27.88], [-4.26, -7.52, 27.13], [-10.88, -7.51, 27.53], [-7.64, -7.52, 27.14]], "relaxed_positions_A": [[-6.25, -7.28, 6.89], [-8.33, -5.67, 7.56], [-6.24, -3.63, 7.19], [-8.31, -4.79, 10.14], [-6.24, -2.83, 9.91], [-4.16, -0.89, 9.98], [-6.23, -2.53, 12.8], [-8.31, -0.59, 12.86], [-6.23, -6.68, 12.91], [-8.31, -0.37, 15.69], [-6.23, -6.46, 15.74], [-4.15, -4.53, 15.79], [-6.23, -6.24, 18.57], [-8.31, -4.31, 18.62], [-6.23, -2.37, 18.67], [-8.31, -4.07, 21.51], [-6.3, -2.01, 21.69], [-4.24, -0.07, 21.24], [-6.25, -1.06, 24.67], [-8.33, -6.84, 23.56], [-6.13, -5.49, 24.51], [-10.41, -7.28, 6.89], [-4.18, -5.67, 7.56], [-2.09, -3.63, 7.19], [-4.15, -4.79, 10.14], [-2.08, -2.83, 9.91], [-8.31, -0.89, 9.98], [-2.08, -2.53, 12.8], [-4.15, -0.59, 12.86], [-10.39, -6.68, 12.91], [-4.15, -0.37, 15.69], [-10.39, -6.46, 15.74], [-8.31, -4.53, 15.79], [-10.39, -6.24, 18.57], [-4.15, -4.31, 18.62], [-2.08, -2.37, 18.67], [-4.12, -3.84, 21.51], [-2.02, -1.97, 21.48], [-8.32, -0.23, 21.6], [-2.5, -1.03, 24.41], [-4.77, -7.54, 25.87], [-10.18, -5.27, 24.73], [-7.01, -2.19, 43.52], [-3.65, -2.19, 43.21], [-2.04, -2.19, 43.24], [-2.85, -0.71, 42.81], [-2.85, -3.67, 42.8], [-4.27, -3.07, 41.9], [-4.27, -1.32, 41.9], [-1.44, -1.32, 41.9], [-9.75, -3.06, 41.9], [-2.84, -3.6, 41.02], [-2.84, -0.79, 41.02], [-3.71, -2.19, 40.49], [-1.96, -2.19, 40.46], [-7.0, -2.19, 40.25], [-4.41, -2.19, 39.18], [-1.16, -2.2, 38.99], [-7.71, -2.19, 38.96], [-8.59, -0.79, 38.41], [-8.58, -3.59, 38.41], [-1.67, -3.07, 37.53], [-1.67, -1.32, 37.53], [-3.0, -3.99, 37.53], [-3.0, -0.39, 37.53], [-8.55, -3.59, 36.65], [-8.56, -0.79, 36.65], [-9.43, -2.19, 36.11], [-7.67, -2.19, 36.07], [-4.41, -2.19, 35.88], [-1.83, -2.19, 34.8], [-6.88, -2.2, 34.61], [-5.12, -2.19, 34.58], [-1.85, -3.47, 34.03], [-1.84, -0.92, 34.03], [-3.24, -0.39, 33.15], [-3.24, -4.0, 33.15], [-4.57, -1.32, 33.15], [-4.57, -3.06, 33.15], [-1.81, -0.92, 32.27], [-1.82, -3.46, 32.27], [-6.84, -2.19, 31.73], [-5.09, -2.19, 31.69], [-1.83, -2.19, 31.5], [-7.55, -2.19, 30.43], [-4.28, -2.19, 30.21], [-2.51, -2.18, 30.18], [-3.4, -0.77, 29.65], [-3.4, -3.6, 29.66], [-4.8, -3.07, 28.78], [-4.8, -1.32, 28.77], [-1.97, -1.29, 28.74], [-1.98, -3.06, 28.77], [-3.39, -3.64, 27.89], [-3.41, -0.72, 27.87], [-4.21, -2.2, 27.41], [-2.62, -2.19, 27.46], [-7.51, -2.2, 27.12], [-2.86, -4.86, 43.52], [-7.8, -4.86, 43.21], [-6.2, -4.86, 43.24], [-7.01, -3.39, 42.81], [-7.01, -6.34, 42.8], [-8.43, -5.74, 41.9], [-8.43, -3.99, 41.9], [-5.59, -3.99, 41.9], [-5.59, -5.74, 41.9], [-6.99, -6.27, 41.02], [-6.99, -3.46, 41.02], [-7.86, -4.86, 40.49], [-6.11, -4.86, 40.46], [-2.85, -4.86, 40.25], [-8.57, -4.87, 39.18], [-5.31, -4.87, 38.99], [-3.55, -4.86, 38.96], [-4.43, -3.47, 38.41], [-4.43, -6.27, 38.41], [-5.82, -5.74, 37.53], [-5.83, -4.0, 37.53], [-7.16, -6.66, 37.53], [-7.16, -3.06, 37.53], [-4.4, -6.26, 36.65], [-4.4, -3.46, 36.65], [-5.27, -4.86, 36.11], [-3.52, -4.86, 36.07], [-8.57, -4.86, 35.88], [-5.98, -4.87, 34.8], [-2.73, -4.87, 34.61], [-9.28, -4.86, 34.58], [-6.0, -6.14, 34.03], [-6.0, -3.59, 34.03], [-7.39, -3.07, 33.15], [-7.4, -6.67, 33.15], [-8.72, -3.99, 33.15], [-8.73, -5.74, 33.15], [-5.97, -3.59, 32.27], [-5.97, -6.13, 32.27], [-2.69, -4.86, 31.73], [-9.24, -4.86, 31.69], [-5.98, -4.86, 31.5], [-3.39, -4.86, 30.43], [-8.44, -4.86, 30.21], [-6.67, -4.87, 30.18], [-7.55, -3.45, 29.66], [-7.56, -6.28, 29.65], [-8.96, -5.73, 28.77], [-8.95, -3.97, 28.77], [-6.13, -3.99, 28.77], [-6.12, -5.77, 28.75], [-7.57, -6.34, 27.87], [-7.54, -3.4, 27.88], [-8.35, -4.85, 27.42], [-6.77, -4.87, 27.48], [-3.39, -4.85, 27.14], [-7.01, -7.54, 43.52], [-11.96, -7.54, 43.21], [-10.35, -7.54, 43.24], [-11.16, -6.06, 42.81], [-7.01, -1.0, 42.8], [-8.43, -0.4, 41.9], [-4.27, -6.66, 41.9], [-9.75, -6.66, 41.9], [-5.59, -0.39, 41.9], [-6.99, -0.92, 41.02], [-11.15, -6.13, 41.02], [-12.01, -7.54, 40.49], [-10.27, -7.54, 40.46], [-7.0, -7.54, 40.25], [-4.41, -7.54, 39.18], [-9.47, -7.54, 38.99], [-7.71, -7.54, 38.96], [-8.59, -6.14, 38.41], [-4.43, -0.92, 38.41], [-5.82, -0.39, 37.53], [-9.98, -6.67, 37.53], [-7.16, -1.32, 37.53], [-3.0, -5.74, 37.53], [-4.4, -0.92, 36.65], [-8.56, -6.13, 36.65], [-9.43, -7.54, 36.11], [-7.67, -7.53, 36.07], [-4.41, -7.54, 35.88], [-10.14, -7.54, 34.8], [-6.88, -7.54, 34.61], [-5.12, -7.54, 34.58], [-6.0, -0.79, 34.03], [-10.15, -6.27, 34.03], [-3.24, -5.74, 33.15], [-7.4, -1.32, 33.15], [-4.57, -6.66, 33.15], [-0.42, -0.39, 33.15], [-10.12, -6.26, 32.27], [-5.97, -0.79, 32.27], [-6.84, -7.54, 31.73], [-5.09, -7.53, 31.69], [-10.13, -7.54, 31.5], [-7.55, -7.54, 30.44], [-4.3, -7.54, 30.19], [-10.84, -7.53, 30.21], [-3.41, -6.12, 29.66], [-7.56, -0.93, 29.65], [-0.61, -0.39, 28.73], [-4.77, -6.67, 28.73], [-10.3, -6.66, 28.81], [-6.14, -0.39, 28.81], [-7.53, -1.0, 27.86], [-3.38, -6.05, 27.87], [-4.27, -7.54, 27.12], [-10.9, -7.53, 27.55], [-7.64, -7.54, 27.12]], "largest_force_eV_per_A": 0.036}, "notes_on_the_results": {"warnings": ["In the slab of B₆O, the elements' potentials have shifted from the bulk's by amounts that differ by 0.25 eV, and their mean places its edges.", "Alone, the slab of B₆O has states deep in its gap, as a face that isn't fully reconstructed does. Its bare levels, the dipole and the work may therefore be far from a real surface's, and so may the line-up where the crystals hardly bond.", "The joined cell has next to no gap in r²SCAN, so the offsets depend on how the states there are filled.", "The joined cell has rearranged, moving an atom of O in Cs₂O by 1.7 Å, and another search could end elsewhere.", "The crystals have begun to react or mix, and the values include that. These atoms have lost at least half of their shortest bonds to their own crystal, and are bonded to the other: 1 Cs of Cs₂O (from O to O)."]}, "run_times": ["structure search with the learned potential PET-MAD and D3 (210 atoms): 870 s on 16 vCPUs (AMD EPYC).", "r²SCAN+rVV10 potentials and edges of a bulk crystal in our DFT code, 2 runs (3 to 14 atoms): 3 to 4 s each on 16 vCPUs (AMD EPYC).", "HSE06 band edges of a bulk crystal in our DFT code, 2 runs (3 to 14 atoms): 8 to 13 s each on 16 vCPUs (Intel Xeon).", "r²SCAN+rVV10 relaxation of a slab in our DFT code, 3 runs (42 to 210 atoms): 32 to 272 s each on 16 vCPUs (AMD EPYC, Intel Xeon).", "r²SCAN+rVV10 single point of a slab in our DFT code, 3 runs (42 to 210 atoms): 46 to 314 s each on 16 vCPUs (AMD EPYC, Intel Xeon)."]}